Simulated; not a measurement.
{"reaction": "Co(acac)3 + H → Co(CH3C(O)CHC(CH2)O)(acac)2 + H2", "what": "Abstraction in the gas: H takes H from C.", "abbreviations": {"acac": "acetylacetonate, C5H7O2"}, "about": "One reaction of two uncharged molecules in the gas. The first is a precursor for atomic layer or chemical vapour deposition, a fragment of one or the product of its earlier exchanges, and the other a co-reactant, etchant, by-product or radical that it may meet. Such reactions run where doses overlap, and are only analogues of those on a surface. The reaction was listed by rule, so the same pair may react faster in another way, and its molecules may never have been made. Each is taken as a monomer, though some, such as BH3 and many of Al's, dimerise. Formulas show which atoms are joined, and no multiple bonds.", "method": {"program": "PySCF 2.15.1, in Gaussian basis sets with density fitting. Elements beyond Kr have scalar-relativistic core potentials, and lighter ones no relativity.", "search": "The learned potential OrbMol-v2 searched each molecule's shapes, conformers and spins. It sought the path from random guesses with the bonds half made, and by drawing the free molecules together, and followed each saddle down on both sides. Isomers of one complex are taken to interconvert freely.", "structures": "The lowest few forms of each molecule and the lowest path's saddles were relaxed in ωB97X-D3(BJ), in def2-TZVP with def2-SVP on C and H. So were that path's intermediates, and the reactants' complex and the deepest one where the potential binds them by over 34 kJ/mol, in one whole spin. That functional also gave the harmonic vibrations (by finite differences), the dipoles, the Mayer bond orders and the Hirshfeld charges, whose free atoms are spherical, spin-restricted Hartree–Fock ones.", "energies": "Single points on those structures in def2-TZVPD, with no counterpoise correction. ωB97M-V is the main method, and each molecule has the spin that is lowest in it. Open shells are unrestricted, and so is a singlet saddle, pair's complex or molecule with a partly filled d shell, where ωB97X-D3(BJ) finds that lower. Those states were tested for stability only in that functional, from which the others start. The d⁰ molecules of Cr, Ru and Os were tested too, unless a doubt says otherwise, but are taken as open shells only where all four functionals prefer that by 8 kJ/mol or more, since exact exchange favours it. Other singlet molecules are restricted and untested. r²SCAN has no exact exchange, and usually puts barriers too low. Spin–orbit coupling is left out, but for the levels of free O, OH and halogen atoms, which are from separate first-order PBE0 runs in our DFT code.", "thermal_terms": "Ideal gases at 1 bar, of rigid rotors with unscaled harmonic vibrations, each in one conformer. The entropy of modes under about 100 cm⁻¹ is damped by Grimme's formula. All the methods share these terms.", "rates": "Transition-state theory from the free reactants over each saddle, with Eckart's tunnelling. That is in series with their meeting, as hard spheres 5 Å across, and with the products' parting, by detailed balance with such a meeting (or for a single product, with its falling apart at kT/h). They're forward rates, in the limit of high pressure, with any complex in a steady state. An error of 10 kJ/mol changes one eightfold at 300 °C. The shared entropies' error can be tenfold too, and isn't in the spread."}, "known_errors": ["Against measurements on small molecules, ωB97M-V missed three of our five marks. Its reaction enthalpies are off by 7 kJ/mol on average (8%) in 27 cases with no transition metal, which passed, and by 20 (24%) in 14 with one, which missed. Its 16 rates of abstraction are off threefold on average, which passed. Its 12 other rates are off twentyfold, and their changes between like cases by 106%, which missed. The worst are its only two of transition metals: Ti(NMe2)4 with NH3 is ten million times too slow, for no known reason, and Fe(CO)4 with H2, which changes spin, 20,000 times too fast. Its 20 activation energies are off by 7 kJ/mol (42%), which missed. In that order CCSD(T), which lacks that Ti case, is off by 6%, 16%, elevenfold, eightfold and 21%. Four more cases have no calculated rate. Nearly all the rates are of silanes and germanes, and none is of Mo, W, Ru, Rh or Ir, nor of an exchange between centres, a silylation, an addition to an oxo or a transfer of O.", "In 47 random cases with a rate, most of them small, a separate search from other random starts gave one over ten times higher in 1 (2%), by 300,000 times, and over ten times lower in 2.", "DFT refines only the potential's lowest saddle for a stage, unless that fails. "], "molecules": {"Co(acac)3": {"spin": "singlet", "reacting_bonds": ["C–H 1.10 Å, order 0.95"], "charges_e": ["Co +0.32", "C -0.11"], "dipole_D": 0.02, "symmetry_number": 6}, "H": {"spin": "doublet", "dipole_D": 0.0, "symmetry_number": 1}, "Co(CH3C(O)CHC(CH2)O)(acac)2": {"spin": "doublet", "charges_e": ["Co +0.32"], "dipole_D": 0.39, "symmetry_number": 1}, "H2": {"spin": "singlet", "reacting_bonds": ["H–H 0.76 Å, order 1.00"], "dipole_D": 0.0, "symmetry_number": 2}}, "reaction_enthalpy_at_298_K_kJ_mol": {"ωB97M-V": -33.3, "PW6B95-D3(BJ)": -40.4, "PBE0-D3(BJ)": -33.1, "r²SCAN-D4": -55.3, "range": "22.2 kJ/mol, 55% of their mean size", "signs": "agree"}, "of_which_zero_point_kJ_mol": -8.6, "reaction_entropy_at_298_K_J_mol_K": 28.2, "ωB97M-V_reaction_free_energy_at_1_bar_kJ_mol": {"100 °C": -44.1, "200 °C": -47.5, "300 °C": -51.1, "400 °C": -54.7}, "paths": [{"whole_spin": "doublet", "tries": 224, "path": "The lowest found. A lower one may exist.", "stages": [{"saddle_between": "the reactants' complex and the products' complex, by descents on the potential, whose saddle is like this one", "imaginary_mode_cm-1": "1486i", "enthalpy_over_the_free_reactants_at_298_K_kJ_mol": {"ωB97M-V": 29.4, "PW6B95-D3(BJ)": 18.8, "PBE0-D3(BJ)": 14.9, "r²SCAN-D4": -3.2, "range": "32.6 kJ/mol, 197% of their mean size", "signs": "differ"}, "of_which_zero_point_kJ_mol": -6.7, "entropy_at_298_K_J_mol_K": -84.0, "parting": ["C–H 1.33 Å, order 0.50"], "forming": ["H–H 0.96 Å, order 0.49"], "charge_on_the_first_reactants_atoms_e": 0.01, "spin_on_them": 0.56, "structure_Å": "Co 0.00 0.00 0.00; C -2.34 -3.12 -1.46; H -2.72 -2.59 -2.35; H -3.12 -3.08 -0.69; H -2.12 -4.16 -1.71; C -1.12 -2.38 -0.94; O -1.32 -1.16 -0.68; C 0.09 -3.07 -0.78; H 0.12 -4.13 -1.04; C 1.27 -2.47 -0.32; C 2.53 -3.29 -0.18; H 3.33 -2.83 -0.77; H 2.39 -4.33 -0.51; H 2.85 -3.28 0.87; O 1.40 -1.25 0.02; C -2.79 3.06 -0.41; H -3.03 3.75 -1.22; H -3.69 2.47 -0.15; H -2.50 3.62 0.49; C -1.67 2.11 -0.77; O -1.34 1.31 0.16; C -1.10 2.16 -2.04; H -1.48 2.90 -2.75; C -0.06 1.32 -2.47; C 0.50 1.46 -3.86; H 0.00 2.24 -4.44; H 1.58 1.69 -3.79; H 0.41 0.50 -4.38; O 0.49 0.41 -1.77; C -0.40 -0.84 4.03; H -1.42 -1.24 3.97; H -0.17 -0.33 4.97; H 0.32 -1.95 4.10; C 0.06 -0.17 2.79; O -0.48 -0.60 1.72; C 1.05 0.82 2.88; H 1.41 1.09 3.87; C 1.58 1.49 1.77; C 2.63 2.56 1.96; H 2.86 2.73 3.02; H 2.28 3.50 1.50; H 3.55 2.25 1.44; O 1.25 1.29 0.56; H 0.84 -2.75 4.16"}]}], "rates": {"°C": [100, 200, 300, 400], "log10_rate_constant_cm3_per_molecule_and_s": {"ωB97M-V": [-14.2, -13.4, -12.9, -12.4], "PW6B95-D3(BJ)": [-12.8, -12.3, -11.9, -11.6], "PBE0-D3(BJ)": [-12.3, -11.9, -11.6, -11.3], "r²SCAN-D4": [-10.4, -10.3, -10.2, -10.1], "range": [3.8, 3.1, 2.7, 2.3]}, "ωB97M-V_log10_chance_per_collision": [-5.6, -4.8, -4.3, -3.9], "ωB97M-V_limited_at_300_°C_by": "a saddle", "ωB97M-V_tunnelling_factor_at_the_highest_saddle": [4.6, 2.5, 1.9, 1.6]}, "run_times": ["search over shapes, conformers and spins, with the learned potential OrbMol-v2, 2 runs (42 to 43 atoms): 276 to 404 s each on 16 vCPUs (AMD EPYC).", "ωB97X-D3(BJ) relaxations and vibrations, and single points in four functionals, in PySCF, 2 runs (42 to 43 atoms): 32,077 to 42,685 s each on 32 vCPUs (Intel Xeon).", "ωB97X-D3(BJ) relaxations and vibrations, and single points in four functionals, in PySCF, 2 runs (1 to 2 atoms): 3 to 8 s each on 4 vCPUs (AMD EPYC).", "search over shapes, conformers and spins, with the learned potential OrbMol-v2 (2 atoms): 12 s on 4 vCPUs (Intel Xeon).", "search for a reaction's path, with the learned potential OrbMol-v2 (44 atoms): 2,489 s on 16 vCPUs (AMD EPYC).", "ωB97X-D3(BJ) saddle search and vibrations, and single points in four functionals, in PySCF (44 atoms): 28,729 s on 32 vCPUs (Intel Xeon).", "search for a reaction's path, with the learned potential OrbMol-v2 (44 atoms): 2,571 s on 32 vCPUs (AMD EPYC)."]}